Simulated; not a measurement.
{"property": "local vibrational modes of a defect", "host": "cubic BN", "formula": "BN", "defect": "C on a site of B paired with C on a site of N", "symbol": "C_B–C_N", "charge": "0", "space_group_of_the_host": "F-43m", "series": ["Local modes of C on a site of B paired with another defect, in cubic BN", "Local modes of C_B–C_N in cubic BN, by charge", "Local modes of C_B–C_N(0) across hosts"], "method": "Every value is calculated by DFT, and not measured, in the plane-wave PAW program VASP 6.6.1, and is in the meta-GGA r²SCAN unless it's under another method's name. The cell has 96 sites, on the lattice of r²SCAN in our DFT code, with one mean-value k-point, a cutoff of 500 eV and the PAW files B_GW, C_GW_new and N_GW_new. Each run began with a rough one in PBEsol. The form and spin that it starts from were the lowest at this charge in HSE06, in a search of many sites, shapes and spins in our DFT code, on an earlier build, in which this charge is stable for some Fermi levels. That leaves out states whose carrier spreads into the host's bands. Such a search misses a lower form in about 4% of cases. r²SCAN relaxed that start, and moved each light atom (C#2 and C#1) by ±0.02 Å along three axes. The other force constants began as the perfect supercell's in r²SCAN, with guessed springs for new bonds. Those that a local mode needs were then calculated, by further moves along it, until at least 95% of it lay along calculated moves. That analysis is by our own code. To compare methods, the screened hybrid HSE06 and the GGAs PBEsol and RPBE were each set to relax the defect in that cell, and to move one light atom there along its stiffest axis. All keep that one lattice. Each method's own would change its values. There is no dispersion term, spin–orbit coupling, temperature or zero-point expansion of the lattice.", "lab_check": "For modes of heavier atoms, r²SCAN passed a check against 45 measured lines in semiconductors, with none in an oxide. It found no mode for one. Its harmonic values of the rest were 2.0% off on average and 9% at worst, and its changes between defects in one host were 8% off, with the right sign in 269 of the 270 that were over 3%. HSE06 was about 2% off, and PBEsol and RPBE 3 to 4% too low. Over both H and heavier atoms, 45 isotope shifts were 4.6% off. Most of the measured lines were read in abstracts, reviews and tables, and no mode in a gap of the host's bands was among them.", "known_error": "In 95 defects in oxides, nitrides and other crystals with wide gaps, a cell of about twice this size changed local modes by 0.5% on average and 2.6% at most, but for one that relaxed otherwise. A 2×2×2 k-mesh changed those of about 120 defects by 0.2% on average and 3% at most. Harder PAW files at 950 eV changed 115 defects' modes by 0.5% on average and 7% at most. Moving every atom changed three defects' by at most 0.2%. A mode near a band's edge can count as local in one cell and not in another, and one can be missed if it's weakly localised, above all in a gap, or if it lies mostly on a displaced neighbour. Under 1,000 cm⁻¹ HSE06's values, which come from its forces, are now and then rough. ", "definitions": "A local mode here lies outside the perfect crystal's phonon bands (over 1% above their top, or in a gap and 2.5% clear of them), and has at least 30% of its kinetic energy on the light atoms and their neighbours. The defect's other atoms may have modes of their own, which are given apart, and only where they were calculated and lie over 2% above the bands. The point group is that of the atoms within about 3 Å of the defect, to 0.05 Å. Modes that it makes degenerate are given as one, at their mean, since the cell's shape and its k-points can split them, and can lower the point group too. Wavenumbers are harmonic unless they're called anharmonic, and are for each element's commonest isotope. Whether a mode shows in infrared absorption or Raman scattering isn't calculated. A light atom's force constants and own wavenumbers are with every other atom held, along its three principal axes, and aren't lines of a spectrum. Its quartiles are those of the wavenumbers among which its kinetic energy along that axis is shared once all atoms move. Inside the host's bands these are rough, since they rest mostly on the perfect crystal's force constants, and are no sharp lines. A small v is a vacancy.", "structure_in_r²SCAN": {"shape": "One C lies on a 4-fold site of N, with 1 C at 1.49 Å and 3 B at 1.58 Å. One C lies on a 4-fold site of B, with 1 C at 1.49 Å and 3 N at 1.53 Å. Those two atoms are 1.49 Å apart.", "point_group": "C3v", "atoms_Å": {"C#1": "0.000 0.000 0.000", "C#2": "0.861 -0.864 0.864", "N#3": "0.002 -1.756 1.756", "N#4": "1.755 -0.002 1.756", "N#5": "1.756 -1.756 0.001", "B#6": "-0.927 -0.881 -0.926", "B#7": "-0.928 0.927 0.881", "B#8": "0.881 0.928 -0.928"}, "largest_force_left_eV/Å": 0.006}, "electrons_in_r²SCAN": {"net_spin_μB": 0, "least_gap_within_one_spin_at_the_k_point_eV": 5.55, "energies_of_other_net_spins_above_it_unrelaxed_eV": {"2 μB": 5.52}}, "top_of_the_host's_phonon_bands_in_r²SCAN": "1312 cm⁻¹, from the force constants of a perfect cell of 216 sites. Those lack the long-range field of the longest longitudinal optical waves, which may lie higher, or in a gap. Without that field a gap among the optical bands can also close, and a mode in it then isn't listed.", "local_modes": "In r²SCAN none was found about C#2 and C#1, whose motion is shared among the host's own modes, or only weakly localised.", "light_atoms_in_r²SCAN": [{"atom": "C#2", "neighbours_Å": {"C#1": 1.495, "N#3": 1.526, "N#4": 1.528, "N#5": 1.531}, "principal_axes": [{"axis": "-0.57 0.58 -0.59", "force_constant_eV/Å²": 46.0, "own_wavenumber_cm⁻¹": 1021, "quartiles_cm⁻¹": [720, 1120, 1230]}, {"axis": "0.82 0.48 -0.32", "force_constant_eV/Å²": 35.6, "own_wavenumber_cm⁻¹": 898, "quartiles_cm⁻¹": [700, 890, 1000]}, {"axis": "-0.10 0.66 0.74", "force_constant_eV/Å²": 35.0, "own_wavenumber_cm⁻¹": 891, "quartiles_cm⁻¹": [700, 900, 990]}]}, {"atom": "C#1", "neighbours_Å": {"C#2": 1.495, "B#6": 1.579, "B#7": 1.58, "B#8": 1.58}, "principal_axes": [{"axis": "-1.00 -0.01 -0.06", "force_constant_eV/Å²": 45.0, "own_wavenumber_cm⁻¹": 1009, "quartiles_cm⁻¹": [710, 1100, 1160]}, {"axis": "-0.05 -0.57 0.82", "force_constant_eV/Å²": 44.7, "own_wavenumber_cm⁻¹": 1007, "quartiles_cm⁻¹": [720, 1090, 1170]}, {"axis": "-0.04 0.82 0.57", "force_constant_eV/Å²": 44.6, "own_wavenumber_cm⁻¹": 1005, "quartiles_cm⁻¹": [710, 1110, 1180]}]}], "own_wavenumber_of_C#2_along_its_stiffest_axis": {"by_method_cm⁻¹": {"r²SCAN": 1021, "HSE06": 1040, "PBEsol": 1007, "RPBE": 1009}, "methods'_range_as_%_of_their_mean": 3.2}, "bonds_by_method_Å": {"C#1–C#2": {"r²SCAN": 1.495, "HSE06": 1.498, "PBEsol": 1.494, "RPBE": 1.495}}, "host_crystal": {"primitive_cell_Å": ["1.8049 -1.8049 0.0000", "-1.8049 0.0000 -1.8049", "1.8049 1.8049 0.0000"], "supercell_matrices": {"96 sites": [[2, -2, 0], [4, 3, 3], [-2, 1, 3]]}}, "run_times": ["r²SCAN relaxation, force constants and local modes, in VASP, in the small cell (96 atoms): 735 s on 16 vCPUs (AMD EPYC).", "HSE06 relaxation and displacements, in VASP, in the small cell (96 atoms): 625 s on 16 vCPUs (AMD EPYC).", "PBEsol relaxation and displacements, in VASP, in the small cell (96 atoms): 72 s on 16 vCPUs (Intel Xeon).", "RPBE relaxation and displacements, in VASP, in the small cell (96 atoms): 136 s on 16 vCPUs (AMD EPYC).", "r²SCAN single point at another spin, in VASP, in the small cell (96 atoms): 67 s on 16 vCPUs (Intel Xeon)."]}